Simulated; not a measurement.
{"material": "C2/m NbAs₂(001) on Pnma SrZrO₃(001)", "family": "metals on semiconductors and insulators", "design": {"substrate": "SrZrO3", "film": "NbAs2", "fit": 1}, "method": "One abrupt interface between two stoichiometric slabs in vacuum, at 0 K, with the film strained to the substrate. Indices are on the axes of each space group's standard setting. Each crystal was relaxed beforehand in r²SCAN+rVV10 in VASP. The learned potential PET-MAD ranked its faces and endings, and with D3 chose the arrangement, and but for magnetic metals and some other magnets set the film's thinning and inner displacements and each slab's far face, which DFT holds as they are. r²SCAN+rVV10 in our DFT code (PAW, 480 eV, dipole correction) relaxed up to 6 Å on each side of the interface, and the same atoms of each slab alone, for up to three pairs of endings. The values are those of the pair with the highest work of separation less the cost of its two cuts, which is the potential's less what the bare slabs gain in DFT. Band edges are those of the unstrained bulk crystals in HSE06, plus any spin–orbit shift from r²SCAN in VASP, lined up by the atoms' potentials in each slab's middle, and followed to the interface along any field there.", "check_against_measurements": {"summary": "The barriers were compared with published measurements on 249 pairs, whatever face was measured and with a pair's two barriers related by its measured gap, and were 0.45 eV off for electrons and 0.53 for holes (root mean square), with the largest misses on wide gaps. Their differences between two substrates under one metal beat predicting none, though for electrons only narrowly without the gaps of over 5 eV, but those between two metals on one substrate didn't: they were 0.44 eV off against 0.38, though 70% of those measured at 0.2 eV or more had the right sign. The works were compared with those of 62 pairs, mostly from liquid drops on ceramics or glass and then raised by 28% (the median by which the solid metals' calculated surface energies exceed their liquids' measured surface tensions), and were 0.76 J/m² too high on average, most of all on nitrides, SiC and diamond, and their differences were worse than predicting none (1.04 against 0.54 J/m²). The dipole is unchecked. Where two metals' barriers were calculated to differ by 0.65 eV or more, the measured difference was typically a third of that, so a ranking of metals is the calculation's, and may not hold in real contacts. The 25 electron barriers that were calculated at 0.6 eV or less, with 1.5 eV or more for holes, were 0.5 eV too low on average. About a fifth of the library was added after this comparison: most of its magnets, ordered alloys and semimetals, every crystal of over 24 atoms, and those with Pr, Nd or a noble gas. Eleven electron barriers with those metals, seven of them Cr's, were then 0.77 eV off, or 0.43 without Cr on BN, which was 2.2 eV too low. Three more were stopped unfinished.", "properties": {"electron barrier": {"bar": "missed, with an error in a change of substrate of 0.63 eV, against a bar of 0.40 and 1.31 for predicting no change", "least_change_taken_as_resolved": "0.65 eV"}, "hole barrier": {"bar": "missed, with an error in a change of substrate of 0.80 eV, against a bar of 0.40 and 1.71 for predicting no change", "least_change_taken_as_resolved": "0.8 eV"}}, "failed": {"a barrier's change between two metals on one substrate": "an error of 0.44 eV, against a bar of 0.40 and 0.38 for predicting no change", "work of separation": "an error in a change of 1.04 J/m², against a bar of 0.45 and 0.54 for predicting no change"}}, "known_limit": "Against measurements of liquid metals on crystals with a gap, this method's works of separation did worse than predicting no change. They are those of ideal, clean faces, and can be many times the measured ones, above all on diamond, SiC and nitrides.", "warnings": ["Nothing tests how far the two crystals would react in time, or whether this interface could be grown. Other faces, endings or oxygen contents can give very different values."], "caution": "Some of these results are doubtful; see the notes after them.", "substrate": {"formula": "SrZrO3", "space_group": "Pnma", "lattice_lengths_A": [5.826, 8.203, 5.782], "face": "(001)", "cells_in_the_ending": 1, "outer_planes_before_relaxing": "O, O at 0.4 Å, O at 1.2 Å, Sr₂Zr₂ at 1.7 Å (the cut goes through a plane of O₂, and leaves it partly filled, with O)", "on_the_relaxed_bare_face": "each element's outermost atom lies at a depth of 0.0 Å for O, 0.9 Å for Sr and 1.0 Å for Zr", "hse06_gap_eV": 5.3, "r2scan_rvv10_gap_without_spin_orbit_coupling_eV": 4.28, "spin_orbit_coupling_included": true, "bare_ionisation_energy_eV": 7.32, "bare_electron_affinity_eV": 2.01}, "film": {"formula": "NbAs2", "space_group": "C2/m", "lattice_lengths_A": [9.362, 3.405, 7.82], "face": "(001)", "cells_in_the_ending": 1, "outer_planes_before_relaxing": "Nb, As at 0.6 Å, As at 2.1 Å, Nb at 2.7 Å", "on_the_relaxed_bare_face": "each element's outermost atom lies at a depth of 0.0 Å for As and 0.4 Å for Nb", "note": "The lattice lengths are the unstrained crystal's, and the bare levels the strained film's.", "bare_work_function_eV": 4.03}, "fit": "6 cells of NbAs₂(001) on 2 of SrZrO₃(001), with [1-10] along [110], in 95.6 Å² and 212 atoms; the film is strained by +1.5% and −1.5% in the plane and +0.1% along its normal", "values": {"electron_barrier_eV": 0.95, "hole_barrier_eV": 4.35, "work_of_separation_J_per_m2": 1.97, "shortest_distance_across_A": 2.02, "interface_dipole_eV": 1.06}, "standard_errors": {}, "definitions": {"electron_barrier_eV": "The substrate's conduction edge less the Fermi level.", "hole_barrier_eV": "The Fermi level less the substrate's valence edge.", "work_of_separation_J_per_m2": "The energy to part the interface into two relaxed slabs, with the film still strained.", "shortest_distance_across_A": "The shortest distance between an atom of the substrate and one of the film.", "interface_dipole_eV": "How far joining raises the film's levels against the substrate's, from where a common vacuum level puts them."}, "search": ["the learned potential PET-MAD, with D3's dispersion, relaxed 126 placings of 6 pairs of endings, and has a work of separation of 2.13 J/m² for this one", "SrZrO₃ ends, before relaxing and in one cell of its face, in O, O at 0.4 Å, O at 1.2 Å, Sr₂Zr₂ at 1.7 Å (the cut goes through a plane of O₂, and leaves it partly filled, with O)", "NbAs₂ ends, before relaxing and in one cell of its face, in Nb, As at 0.6 Å, As at 2.1 Å, Nb at 2.7 Å"], "other_endings": ["in the same DFT with SrZrO₃ ending in O₂, O at 0.8 Å, Sr₂Zr₂ at 1.2 Å, O at 1.6 Å, which ranks 0.31 J/m² behind: electron barrier 1.05 eV, hole barrier 4.25 eV, dipole +1.25 eV and work of separation 1.51 J/m², with a bare ionisation energy of 7.03 eV for SrZrO₃ and Nb–O nearest across (its joined cell's furthest atom, of O, moved 0.73 Å; less sure, for a rearranged bare slab)", "in the same DFT with NbAs₂ ending in As, Nb at 1.9 Å, As at 2.5 Å, which ranks 0.83 J/m² behind: electron barrier 1.49 eV, hole barrier 3.81 eV, dipole +1.75 eV and work of separation 1.21 J/m², with a bare work function of 5.26 eV for NbAs₂ and As–O nearest across (its joined cell's furthest atom, of As, moved 1.29 Å; less sure, for a rearranged joined cell and a rearranged bare slab)"], "bonding": "shortest distance across 2.02 Å (Nb–O, the film's atom first); contacts within 1.17 times their covalent radii and 0.7 Å of both atoms' shortest: Nb–O 8.4 per nm² at 2.02–2.44 Å, As–Zr 4.2 per nm² at 2.85–3.21 Å, Nb–Zr 1.0 per nm² at 2.93 Å, As–Sr 3.1 per nm² at 3.09–3.63 Å", "structure": {"cell_A": [[5.826, 8.203, 0.0], [-5.826, 8.203, 0.0], [0.0, 0.0, 46.08]], "symbols": "O O O Sr Zr Zr Sr O O O O O O Sr Zr Zr Sr O O O O O O Sr Zr Zr Sr O O O O O O Sr Zr Zr Sr O O O O O O Sr Zr Zr Sr O O O O O O Sr Zr Zr Sr O O O O O O Sr Zr Zr Sr O O O O O O Sr Zr Zr Sr O O O O O O Sr Zr Zr Sr O O O O O O Sr Zr Zr Sr O O O O O O Sr Zr Zr Sr O O O O O O Sr Zr Zr Sr O O O O O O Sr Zr Zr Sr O O O O O O Sr Zr Zr Sr O O O As As Nb As As Nb As As Nb As As Nb As As Nb As As Nb As As Nb As As Nb As As Nb As As Nb As As Nb As As Nb As As Nb As As Nb As As Nb As As Nb As As Nb As As Nb As As Nb As As Nb As As Nb As As Nb As As Nb As As Nb", "substrate_atoms": 140, "positions_from_the_learned_potential_A": [[-1.97, 8.26, 6.62], [1.86, 4.0, 6.74], [0.12, 6.17, 7.29], [-2.87, 10.29, 7.66], [5.5, 8.14, 7.64], [0.2, 4.14, 7.73], [2.79, 6.2, 7.57], [-0.14, 10.25, 7.85], [-1.74, 12.57, 8.81], [4.4, 7.76, 9.2], [1.12, 4.29, 9.47], [1.45, 8.01, 9.08], [-2.97, 10.25, 10.17], [-0.08, 14.39, 10.57], [-2.94, 8.2, 10.57], [-2.87, 12.31, 10.56], [0.15, 2.05, 10.56], [2.91, 6.14, 10.99], [-1.24, 11.99, 11.8], [-1.24, 8.52, 11.8], [1.67, 3.79, 12.24], [-4.15, 8.52, 12.24], [0.11, 6.15, 13.04], [-2.74, 10.25, 13.43], [0.0, 0.0, 13.46], [0.0, 4.1, 13.46], [2.74, 6.15, 13.5], [-0.11, 10.25, 13.88], [-1.67, 12.62, 14.69], [4.15, 7.89, 14.69], [1.24, 4.41, 15.13], [1.24, 7.89, 15.13], [-3.02, 10.25, 15.93], [-0.18, 14.36, 16.32], [-2.91, 8.2, 16.35], [2.91, 4.1, 16.35], [0.18, 2.05, 16.39], [3.02, 6.15, 16.78], [-1.24, 11.99, 17.58], [-1.24, 8.52, 17.58], [1.67, 3.79, 18.02], [-4.15, 8.52, 18.02], [0.11, 6.15, 18.83], [-2.74, 10.25, 19.21], [0.0, 0.0, 19.25], [0.0, 4.1, 19.25], [2.74, 6.15, 19.28], [-0.11, 10.25, 19.67], [-1.67, 12.62, 20.47], [4.15, 7.89, 20.47], [1.23, 4.36, 20.96], [1.28, 7.82, 20.83], [-2.91, 10.24, 21.74], [-0.19, 14.36, 22.05], [-2.94, 8.2, 22.13], [2.9, 4.09, 22.13], [0.11, 2.03, 22.13], [3.01, 6.15, 22.52], [-1.19, 12.02, 23.36], [-1.54, 8.37, 23.71], [1.78, 3.8, 23.88], [-4.41, 8.58, 23.58], [0.23, 6.15, 24.6], [-2.77, 10.25, 25.08], [-5.76, 8.21, 25.03], [0.02, 4.11, 25.01], [2.85, 6.14, 24.96], [-0.17, 10.25, 25.5], [-1.68, 12.42, 26.22], [1.94, 8.21, 25.93], [3.85, 8.26, 6.62], [1.86, 12.2, 6.74], [0.12, 14.37, 7.29], [2.95, 10.29, 7.66], [-0.33, 8.14, 7.64], [0.2, 12.35, 7.73], [-3.03, 6.2, 7.57], [-0.14, 2.05, 7.85], [-1.74, 4.37, 8.81], [-1.43, 7.76, 9.2], [1.12, 12.5, 9.47], [-4.38, 8.01, 9.08], [2.85, 10.25, 10.17], [-0.08, 6.19, 10.57], [2.89, 8.2, 10.57], [-2.87, 4.1, 10.56], [0.15, 10.25, 10.56], [-2.92, 6.14, 10.99], [-1.24, 3.79, 11.8], [4.59, 8.52, 11.8], [1.67, 11.99, 12.24], [1.67, 8.52, 12.24], [0.11, 14.36, 13.04], [3.09, 10.25, 13.43], [0.0, 8.2, 13.46], [0.0, 12.3, 13.46], [-3.09, 6.15, 13.5], [-0.11, 2.05, 13.88], [-1.67, 4.41, 14.69], [-1.67, 7.89, 14.69], [1.24, 12.62, 15.13], [-4.59, 7.89, 15.13], [2.81, 10.25, 15.93], [-0.18, 6.15, 16.32], [2.91, 8.2, 16.35], [-2.91, 4.1, 16.35], [0.18, 10.25, 16.39], [-2.81, 6.15, 16.78], [-1.24, 3.79, 17.58], [4.59, 8.52, 17.58], [1.67, 11.99, 18.02], [1.67, 8.52, 18.02], [0.11, 14.36, 18.83], [3.09, 10.25, 19.21], [0.0, 8.2, 19.25], [0.0, 12.3, 19.25], [-3.09, 6.15, 19.28], [-0.11, 2.05, 19.67], [-1.67, 4.41, 20.47], [-1.67, 7.89, 20.47], [1.22, 12.56, 20.97], [-4.57, 7.87, 20.88], [2.89, 10.25, 21.72], [-0.15, 6.15, 22.11], [2.85, 8.21, 22.12], [-2.89, 4.08, 22.13], [0.09, 10.27, 22.12], [-2.83, 6.14, 22.5], [-1.11, 3.84, 23.27], [4.31, 8.45, 23.66], [1.75, 12.04, 23.9], [1.32, 8.61, 23.46], [0.07, 14.37, 24.6], [3.05, 10.26, 25.11], [0.11, 8.22, 25.08], [-0.01, 12.36, 24.97], [-2.95, 6.17, 24.93], [-0.02, 2.03, 25.49], [-1.8, 4.29, 25.86], [-4.14, 8.08, 26.28], [2.24, 10.8, 39.46], [-3.17, 4.95, 39.02], [2.98, 11.33, 36.98], [-0.63, 4.69, 36.48], [2.41, 12.98, 34.91], [1.7, 10.43, 34.35], [-0.94, 4.45, 32.47], [2.9, 11.23, 32.09], [1.22, 12.08, 30.19], [-2.42, 5.49, 29.87], [2.37, 10.82, 28.04], [-1.38, 4.32, 27.86], [-0.68, 6.7, 39.46], [-0.25, 9.06, 39.02], [0.07, 7.23, 36.98], [2.28, 8.79, 36.48], [-0.51, 8.88, 34.91], [-1.21, 6.33, 34.35], [1.97, 8.55, 32.47], [-0.01, 7.15, 32.1], [-1.69, 8.04, 30.23], [0.43, 9.58, 29.76], [-0.73, 6.93, 27.69], [1.65, 8.21, 27.94], [0.29, 13.53, 39.46], [-5.11, 7.69, 39.02], [1.04, 14.07, 36.98], [-2.57, 7.42, 36.48], [0.47, 15.72, 34.91], [-0.24, 13.17, 34.35], [-2.88, 7.19, 32.47], [0.96, 13.98, 32.1], [-0.68, 14.86, 30.19], [-4.44, 8.31, 29.87], [0.63, 13.58, 27.96], [-3.28, 7.21, 27.96], [-2.62, 9.43, 39.46], [-2.19, 11.79, 39.02], [-1.87, 9.97, 36.98], [0.34, 11.52, 36.48], [-2.45, 11.61, 34.91], [-3.15, 9.06, 34.35], [0.03, 11.29, 32.47], [-2.0, 9.91, 32.1], [-3.7, 10.83, 30.21], [-1.4, 12.22, 29.85], [-2.38, 9.73, 28.22], [-0.21, 11.13, 27.6], [4.18, 8.06, 39.46], [-1.22, 2.22, 39.02], [4.93, 8.6, 36.98], [1.31, 1.95, 36.48], [4.35, 10.25, 34.91], [3.65, 7.7, 34.35], [1.0, 1.72, 32.47], [4.84, 8.52, 32.11], [3.16, 9.35, 30.21], [-0.51, 2.67, 29.66], [4.37, 7.97, 27.81], [0.84, 1.55, 27.63], [1.26, 3.96, 39.46], [1.69, 6.32, 39.02], [2.01, 4.5, 36.98], [4.23, 6.05, 36.48], [1.44, 6.15, 34.91], [0.73, 3.6, 34.35], [3.92, 5.82, 32.47], [1.89, 4.45, 32.12], [0.29, 5.31, 30.17], [2.47, 6.76, 29.88], [1.27, 4.17, 27.64], [3.73, 5.4, 27.94]], "relaxed_positions_A": [[-1.97, 8.26, 6.62], [1.86, 4.0, 6.74], [0.12, 6.17, 7.29], [-2.87, 10.29, 7.66], [5.5, 8.14, 7.64], [0.2, 4.14, 7.73], [2.79, 6.2, 7.57], [-0.14, 10.25, 7.85], [-1.74, 12.57, 8.81], [4.4, 7.76, 9.2], [1.12, 4.29, 9.47], [1.45, 8.01, 9.08], [-2.97, 10.25, 10.17], [-0.08, 14.39, 10.57], [-2.94, 8.2, 10.57], [-2.87, 12.31, 10.56], [0.15, 2.05, 10.56], [2.91, 6.14, 10.99], [-1.24, 11.99, 11.8], [-1.24, 8.52, 11.8], [1.67, 3.79, 12.24], [-4.15, 8.52, 12.24], [0.11, 6.15, 13.04], [-2.74, 10.25, 13.43], [0.0, 0.0, 13.46], [0.0, 4.1, 13.46], [2.74, 6.15, 13.5], [-0.11, 10.25, 13.88], [-1.67, 12.62, 14.69], [4.15, 7.89, 14.69], [1.24, 4.41, 15.13], [1.24, 7.89, 15.13], [-3.02, 10.25, 15.93], [-0.18, 14.36, 16.32], [-2.91, 8.2, 16.35], [2.91, 4.1, 16.35], [0.18, 2.05, 16.39], [3.02, 6.15, 16.78], [-1.24, 11.99, 17.58], [-1.24, 8.52, 17.58], [1.67, 3.79, 18.02], [-4.15, 8.52, 18.02], [0.11, 6.15, 18.83], [-2.74, 10.25, 19.21], [0.0, 0.0, 19.25], [0.0, 4.1, 19.25], [2.74, 6.15, 19.28], [-0.11, 10.25, 19.67], [-1.67, 12.62, 20.47], [4.15, 7.89, 20.47], [1.22, 4.36, 20.94], [1.28, 7.82, 20.81], [-2.9, 10.25, 21.71], [-0.18, 14.35, 22.05], [-2.93, 8.21, 22.12], [2.9, 4.09, 22.14], [0.11, 2.06, 22.15], [2.99, 6.15, 22.5], [-1.24, 12.03, 23.39], [-1.51, 8.37, 23.67], [1.72, 3.78, 23.84], [-4.4, 8.62, 23.59], [0.2, 6.14, 24.64], [-2.74, 10.25, 25.05], [-5.76, 8.21, 25.01], [0.01, 4.1, 25.07], [2.82, 6.11, 24.93], [-0.15, 10.27, 25.44], [-1.7, 12.37, 26.25], [1.99, 8.18, 25.93], [3.85, 8.26, 6.62], [1.86, 12.2, 6.74], [0.12, 14.37, 7.29], [2.95, 10.29, 7.66], [-0.33, 8.14, 7.64], [0.2, 12.35, 7.73], [-3.03, 6.2, 7.57], [-0.14, 2.05, 7.85], [-1.74, 4.37, 8.81], [-1.43, 7.76, 9.2], [1.12, 12.5, 9.47], [-4.38, 8.01, 9.08], [2.85, 10.25, 10.17], [-0.08, 6.19, 10.57], [2.89, 8.2, 10.57], [-2.87, 4.1, 10.56], [0.15, 10.25, 10.56], [-2.92, 6.14, 10.99], [-1.24, 3.79, 11.8], [4.59, 8.52, 11.8], [1.67, 11.99, 12.24], [1.67, 8.52, 12.24], [0.11, 14.36, 13.04], [3.09, 10.25, 13.43], [0.0, 8.2, 13.46], [0.0, 12.3, 13.46], [-3.09, 6.15, 13.5], [-0.11, 2.05, 13.88], [-1.67, 4.41, 14.69], [-1.67, 7.89, 14.69], [1.24, 12.62, 15.13], [-4.59, 7.89, 15.13], [2.81, 10.25, 15.93], [-0.18, 6.15, 16.32], [2.91, 8.2, 16.35], [-2.91, 4.1, 16.35], [0.18, 10.25, 16.39], [-2.81, 6.15, 16.78], [-1.24, 3.79, 17.58], [4.59, 8.52, 17.58], [1.67, 11.99, 18.02], [1.67, 8.52, 18.02], [0.11, 14.36, 18.83], [3.09, 10.25, 19.21], [0.0, 8.2, 19.25], [0.0, 12.3, 19.25], [-3.09, 6.15, 19.28], [-0.11, 2.05, 19.67], [-1.67, 4.41, 20.47], [-1.67, 7.89, 20.47], [1.22, 12.58, 20.93], [-4.57, 7.88, 20.87], [2.86, 10.26, 21.71], [-0.13, 6.16, 22.15], [2.84, 8.22, 22.13], [-2.89, 4.09, 22.13], [0.08, 10.27, 22.18], [-2.85, 6.15, 22.47], [-1.16, 3.85, 23.3], [4.33, 8.48, 23.62], [1.72, 12.06, 23.88], [1.33, 8.57, 23.47], [0.06, 14.39, 24.54], [3.03, 10.27, 25.06], [0.11, 8.22, 25.14], [0.0, 12.38, 25.01], [-2.92, 6.16, 24.9], [-0.11, 2.01, 25.53], [-1.83, 4.27, 25.9], [-4.17, 8.08, 26.29], [2.27, 10.79, 39.49], [-3.13, 4.94, 39.05], [3.02, 11.32, 37.01], [-0.59, 4.67, 36.51], [2.44, 12.97, 34.94], [1.74, 10.42, 34.38], [-0.9, 4.44, 32.5], [2.91, 11.18, 32.11], [1.28, 12.05, 30.17], [-2.38, 5.52, 29.88], [2.44, 10.74, 28.05], [-1.38, 4.32, 27.88], [-0.64, 6.68, 39.49], [-0.22, 9.04, 39.05], [0.11, 7.22, 37.01], [2.32, 8.78, 36.51], [-0.47, 8.87, 34.94], [-1.17, 6.32, 34.38], [2.01, 8.54, 32.5], [-0.01, 7.13, 32.11], [-1.7, 8.07, 30.24], [0.49, 9.55, 29.79], [-0.73, 6.96, 27.68], [1.65, 8.19, 27.92], [0.33, 13.52, 39.49], [-5.07, 7.68, 39.05], [1.08, 14.06, 37.01], [-2.54, 7.41, 36.51], [0.5, 15.7, 34.94], [-0.2, 13.15, 34.38], [-2.84, 7.17, 32.5], [0.97, 13.93, 32.11], [-0.67, 14.83, 30.2], [-4.4, 8.3, 29.88], [0.7, 13.52, 27.84], [-3.26, 7.22, 27.94], [-2.58, 9.42, 39.49], [-2.16, 11.78, 39.05], [-1.84, 9.95, 37.01], [0.38, 11.51, 36.51], [-2.41, 11.6, 34.94], [-3.11, 9.05, 34.38], [0.07, 11.27, 32.5], [-1.99, 9.89, 32.13], [-3.65, 10.79, 30.22], [-1.34, 12.2, 29.86], [-2.4, 9.71, 28.15], [-0.16, 11.06, 27.61], [4.21, 8.05, 39.49], [-1.19, 2.21, 39.05], [4.96, 8.59, 37.01], [1.35, 1.94, 36.51], [4.39, 10.24, 34.94], [3.68, 7.69, 34.38], [1.04, 1.7, 32.5], [4.86, 8.48, 32.13], [3.18, 9.29, 30.24], [-0.47, 2.68, 29.7], [4.39, 7.93, 27.83], [0.82, 1.58, 27.62], [1.3, 3.95, 39.49], [1.73, 6.31, 39.05], [2.05, 4.49, 37.01], [4.26, 6.04, 36.51], [1.47, 6.13, 34.94], [0.77, 3.58, 34.38], [3.95, 5.81, 32.5], [1.9, 4.43, 32.13], [0.28, 5.27, 30.19], [2.5, 6.73, 29.86], [1.24, 4.23, 27.64], [3.78, 5.37, 27.93]], "largest_force_eV_per_A": 0.025}, "notes_on_the_results": {"warnings": ["SrZrO₃'s bare levels, and so the dipole, are those of its partly filled plane, and may be far from a real surface's. So may the line-up, where the crystals hardly bond.", "NbAs₂ has few states at its Fermi level, which its faces, strain or doping can therefore move, and it's calculated without spin–orbit coupling.", "Alone, the slab of NbAs₂ has rearranged, moving an atom of Nb by 1.2 Å. Its bare levels are that slab's, and the work is measured against it."]}, "run_times": ["structure search with the learned potential PET-MAD and D3 (212 atoms): 705 s on 16 vCPUs (AMD EPYC).", "r²SCAN+rVV10 potentials and edges of a bulk crystal in our DFT code (20 atoms): 7 s on 16 vCPUs (AMD EPYC).", "HSE06 band edges of a bulk crystal in our DFT code (20 atoms): 8 s on 60 vCPUs (AMD EPYC).", "r²SCAN+rVV10 relaxation of a slab in our DFT code, 7 runs (72 to 212 atoms): 130 to 2,028 s each on 16 vCPUs (AMD EPYC, Intel Xeon).", "r²SCAN+rVV10 single point of a slab in our DFT code, 3 runs (212 atoms): 465 to 578 s each on 60 vCPUs (AMD EPYC, Intel Xeon).", "r²SCAN+rVV10 single point of a slab in our DFT code, 4 runs (72 to 140 atoms): 140 to 431 s each on 16 vCPUs (Intel Xeon)."]}